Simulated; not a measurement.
{"formula": "Pd5AuSi", "space_group": "P4/mmm", "property": "orbital make-up of the electronic states", "method": {"name": "r²SCAN, with Löwdin's projections of the states", "program": "our DFT code", "known_error": "In our tests on 61 crystals, our DFT code and VASP agreed within 0.05 eV on a centre and 1 point on a share nine times in ten, but another choice of orbitals often changes a share by 10 to 60% of itself, and typically moves a centre by 0.1 eV, or by 0.3 for an early metal's d and 0.7 for a metal's p."}, "notes": ["Our DFT code projects the states on free atoms' orbitals, made orthogonal by Löwdin's method, and our own script averages over energy, so counts and shares are approximate.", "A shell's centre is the mean energy of the middle 80% of its filled states, over all its element's atoms, and its marks are the means around their 10% and 90% points. Its count includes its share of the bonds, so a formally empty shell has one too.", "Energies are from the Fermi level, and states are counted down to −12 eV, or −17 for Si 3p. A shell may have gaps between its marks, so its centre is a mean and needn't be a level. Weight in a distant band can pull a mark far out, and the centre too.", "Densities of states are of both spins, and are converged to about 5%, except beside narrow peaks and in dips. Those at the Fermi level are averaged over about 0.1 eV, so beside a steep edge they take in its tail.", "The rest of the states lies in shells that aren't named, such as most elements' outer s, or in no orbital, as between the atoms. Most metals' empty p shells aren't projected on, so their neighbours' counts and shares take in part of that weight.", "These states are calculated without spin–orbit coupling, which would split Au 5d."], "structure": {"cell": {"a": 3.941, "c": 6.947}, "sites": [["Pd", "1a", 0, 0, 0], ["Pd", "4i", 0, 0.5, 0.2975], ["Au", "1c", 0.5, 0.5, 0], ["Si", "1b", 0, 0, 0.5]], "relaxed_in": "r²SCAN", "starting_structure": "a guess, made by putting other elements into another crystal's structure, and relaxing or resizing it with learned potentials"}, "values": {"filled_shells": {"Pd 4d": {"electrons_per_atom": 9.4, "centre_eV": -2.75, "lower_mark_eV": -5.1, "upper_mark_eV": -0.9}, "Au 5d": {"electrons_per_atom": 9.7, "centre_eV": -4.11, "lower_mark_eV": -5.4, "upper_mark_eV": -1.4}, "Si 3p": {"electrons_per_atom": 2.5, "centre_eV": -4.6, "lower_mark_eV": -6.1, "upper_mark_eV": -1.5}}, "states_at_the_fermi_level_per_eV_per_atom": 0.34, "mean_states_per_eV_per_atom_in_ranges_from_the_fermi_level": {"−1.5 to 0 eV": 1.28, "−0.3 to 0 eV": 0.41, "0 to 0.3 eV": 0.35, "0 to 1.5 eV": 0.3}, "shares_at_the_fermi_level_percent": {"Pd 4d": 52, "Si 3p": 11, "Au 5d": 8, "the rest": 29}, "states_at_the_fermi_level_per_eV_per_atom_of_its_element": {"Pd 4d": 0.25, "Au 5d": 0.19, "Si 3p": 0.27}}, "ground_state": {"method": "r²SCAN", "program": "our DFT code", "energy_above_hull_meV_per_atom": 0, "magnetic_order": "none"}, "notes_on_the_results": {"notes": ["Within 1.5 eV of the Fermi level the density of states, per eV and atom and averaged over about 0.1 eV, is highest (2.14) at −1.35 eV. Within 1.5 eV of the Fermi level it is lowest (0.20) at +1.45 eV."]}, "run_times": {"this_property": ["Our DFT code, r²SCAN single point with density of states (7 atoms, 405 k-points, 2,890-point k-mesh for the density of states): 38 s on 4 vCPUs (AMD EPYC)."]}}